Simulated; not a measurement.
{"material": "P6₃/mmc MoSe₂(0001) on R-3c Ga₂O₃(0001)", "family": "junctions of semiconductors and insulators", "design": {"substrate": "Ga2O3 R-3c", "film": "MoSe2", "fit": 1}, "method": "One abrupt interface between two stoichiometric slabs in vacuum, at 0 K, with the film strained to the substrate. Each crystal was relaxed beforehand in r²SCAN+rVV10 in VASP. The learned potential PET-MAD ranked its faces and endings, and with D3 chose the arrangement, and but for a ferromagnet set the film's thinning and inner displacements and each slab's far face, which DFT holds as they are. r²SCAN+rVV10 in our DFT code (PAW, 480 eV, dipole correction) relaxed up to 6 Å on each side of the interface, and the same atoms of each slab alone, for up to three pairs of endings. The values are those of the pair with the highest work of separation less what its two cuts cost in the potential. Band edges are those of the unstrained bulk crystals in HSE06, plus any spin–orbit shift from r²SCAN in VASP, lined up by the atoms' potentials in each slab's middle, and followed to the interface along any field there.", "check_against_measurements": {"summary": "The valence offsets were compared with published measurements on 103 pairs, whatever face was measured, and the conduction offsets on 40, many of them derived from measured gaps. They were 0.91 and 0.93 eV off (root mean square). Half of the valence offsets were within 0.38 eV, but 19 missed by over 1 eV, and the worst by 3.9 eV. Sorted afterwards, those with a face that is said to be made neutral by a partly filled plane, or with a warning of a field, did no better than predicting no change, and those with a gap of over 6 eV were about 1.2 eV off. The work and the dipole are unchecked. About a fifth of the library was added after this comparison: most of its magnets, ordered alloys and semimetals, every crystal of over 24 atoms, and those with Pr, Nd or a noble gas.", "properties": {"valence offset": {"bar": "missed, with a mean error in a change of 0.92 eV, against a bar of 0.35 and 1.76 for predicting no change", "least_change_taken_as_resolved": "0.95 eV"}, "conduction offset": {"bar": "missed, with a mean error in a change of 0.70 eV, against a bar of 0.35 and 1.42 for predicting no change", "least_change_taken_as_resolved": "0.95 eV"}}}, "known_limit": "Our DFT code often warns that a k-mesh, which is shifted off Γ, lacks the crystal's symmetry. For 107 bulk crystals with that warning, the HSE06 gaps were within 0.1 eV of VASP's. Its effect on the slabs is untested.", "warnings": ["Nothing tests whether the two crystals would react, or whether this interface could be grown. Other faces, endings or oxygen contents can give very different values."], "substrate": {"formula": "Ga2O3", "space_group": "R-3c", "lattice_lengths_A": [4.985, 4.985, 13.421], "face": "(0001)", "cells_in_the_ending": 1, "outer_planes_before_relaxing": "Ga, O₃ at 0.8 Å, Ga at 1.6 Å, Ga at 2.2 Å", "hse06_gap_eV": 4.63, "spin_orbit_coupling_included": true, "bare_ionisation_energy_eV": 7.95, "bare_electron_affinity_eV": 3.31}, "film": {"formula": "MoSe2", "space_group": "P6_3/mmc", "lattice_lengths_A": [3.31, 3.31, 13.126], "face": "(0001)", "cells_in_the_ending": 1, "outer_planes_before_relaxing": "Se, Mo at 1.7 Å", "hse06_gap_eV": 1.4, "spin_orbit_coupling_included": true, "bare_ionisation_energy_eV": 5.33, "bare_electron_affinity_eV": 3.93}, "fit": "7 cells of MoSe₂(0001) on 3 of Ga₂O₃(0001), with [1-540] along [10-10], in 64.6 Å² and 204 atoms; the film is strained by −1.4% and −1.4% in the plane and +1.0% along its normal", "values": {"valence_offset_eV": 1.84, "conduction_offset_eV": -1.39, "work_of_separation_J_per_m2": 0.46, "shortest_distance_across_A": 2.88, "interface_dipole_eV": -0.77, "alignment": "straddling (type I), with the lower conduction edge in MoSe₂ and the higher valence edge in MoSe₂"}, "standard_errors": {}, "definitions": {"valence_offset_eV": "The film's valence edge less the substrate's.", "conduction_offset_eV": "The film's conduction edge less the substrate's.", "work_of_separation_J_per_m2": "The energy to part the interface into two relaxed slabs, with the film still strained.", "shortest_distance_across_A": "The shortest distance between an atom of the substrate and one of the film.", "interface_dipole_eV": "How far joining raises the film's levels against the substrate's, from where a common vacuum level puts them."}, "search": ["the learned potential PET-MAD, with D3's dispersion, relaxed 32 placings, and has a work of separation of 0.50 J/m² for this one", "Ga₂O₃ ends, before relaxing and in one cell of its face, in Ga, O₃ at 0.8 Å, Ga at 1.6 Å, Ga at 2.2 Å", "MoSe₂ ends, before relaxing and in one cell of its face, in Se, Mo at 1.7 Å"], "other_endings": [], "bonding": "shortest distance across 2.88 Å (Se–Ga, the film's atom first); contacts within 1.17 times their covalent radii and 0.7 Å of both atoms' shortest: none", "structure": {"cell_A": [[0.0, 8.635, 0.0], [-7.478, -4.318, 0.0], [0.0, 0.0, 56.0]], "symbols": "Ga O O O Ga Ga O O O Ga Ga O O O Ga Ga O O O Ga Ga O O O Ga Ga O O O Ga Ga O O O Ga Ga O O O Ga Ga O O O Ga Ga O O O Ga Ga O O O Ga Ga O O O Ga Ga O O O Ga Ga O O O Ga Ga O O O Ga Ga O O O Ga Ga O O O Ga Ga O O O Ga Ga O O O Ga Ga O O O Ga Ga O O O Ga Ga O O O Ga Ga O O O Ga Ga O O O Ga Se Mo Se Se Mo Se Se Mo Se Se Mo Se Se Mo Se Se Mo Se Se Mo Se Se Mo Se Se Mo Se Se Mo Se Se Mo Se Se Mo Se Se Mo Se Se Mo Se Se Mo Se Se Mo Se Se Mo Se Se Mo Se Se Mo Se Se Mo Se Se Mo Se Se Mo Se Se Mo Se Se Mo Se Se Mo Se Se Mo Se Se Mo Se Se Mo Se", "substrate_atoms": 120, "positions_from_the_learned_potential_A": [[-4.99, 2.88, 6.96], [-3.22, 2.94, 7.1], [-5.92, 4.38, 7.1], [-0.83, 1.32, 7.1], [-2.49, 1.44, 7.99], [-2.49, 4.32, 8.34], [-1.73, 2.78, 9.34], [-4.03, 1.43, 9.34], [-1.72, 0.11, 9.34], [-4.99, 2.88, 10.19], [-2.49, 1.44, 10.76], [-5.74, 1.57, 11.59], [-3.47, 2.88, 11.59], [-5.74, 4.19, 11.59], [-2.49, 4.32, 12.41], [-4.99, 2.88, 13.0], [-4.23, 1.31, 13.82], [-4.01, 4.32, 13.82], [-1.74, 3.01, 13.82], [-2.49, 1.44, 14.65], [-2.49, 4.32, 15.24], [-3.25, 0.13, 16.06], [-0.98, 1.44, 16.06], [-3.25, 2.75, 16.06], [-4.99, 2.88, 16.89], [-2.49, 1.44, 17.47], [-4.22, 4.19, 18.29], [-6.5, 2.88, 18.29], [-4.23, 1.56, 18.3], [-2.49, 4.33, 19.12], [-4.98, 2.88, 19.69], [-3.25, 2.97, 20.56], [-5.94, 4.32, 20.54], [-0.78, 1.33, 20.56], [-2.49, 1.44, 21.55], [-2.48, 4.32, 21.88], [-1.76, 2.82, 22.8], [-4.04, 1.38, 22.81], [-1.66, 0.12, 22.81], [-4.97, 2.89, 22.93], [-0.0, 2.88, 6.96], [-5.71, -1.38, 7.1], [-0.94, 4.38, 7.1], [-3.32, 5.63, 7.1], [-4.99, 5.76, 7.99], [-4.99, 0.0, 8.34], [-4.22, -1.54, 9.34], [-6.53, -2.88, 9.34], [-4.21, 4.42, 9.34], [-0.0, 2.88, 10.19], [-4.99, -2.88, 10.76], [-0.76, 1.57, 11.59], [-5.97, -1.44, 11.59], [-0.76, 4.19, 11.59], [-4.99, -0.0, 12.41], [-0.0, 2.88, 13.0], [-6.72, -3.01, 13.82], [-6.5, -0.0, 13.82], [-4.23, -1.31, 13.82], [-4.99, 5.76, 14.65], [-4.99, -0.0, 15.24], [-5.74, 4.45, 16.06], [-3.47, 5.76, 16.06], [-5.74, -1.57, 16.06], [-0.0, 2.88, 16.89], [-4.99, 5.76, 17.47], [-6.72, -0.13, 18.3], [-1.52, 2.89, 18.3], [-6.73, -2.75, 18.3], [-4.99, -0.0, 19.12], [-0.01, 2.88, 19.69], [-5.76, -1.33, 20.54], [-0.95, 4.33, 20.56], [-3.26, 5.65, 20.53], [-4.98, -2.88, 21.51], [-4.99, 0.01, 21.88], [-4.28, -1.5, 22.77], [-6.54, -2.96, 22.76], [-4.14, 4.46, 22.75], [-7.46, -1.45, 22.96], [-2.49, 7.2, 6.96], [-0.73, 7.26, 7.1], [-3.43, 0.06, 7.1], [-5.82, 1.32, 7.1], [-0.0, 5.76, 7.99], [-0.0, 0.0, 8.34], [-6.71, 2.78, 9.34], [-1.54, 5.75, 9.34], [-6.7, 0.11, 9.34], [-2.49, -1.44, 10.19], [-0.0, 5.76, 10.76], [-3.25, 5.89, 11.59], [-0.98, 7.2, 11.59], [-3.25, -0.13, 11.59], [-0.0, 8.64, 12.41], [-2.49, 7.2, 13.0], [-1.74, 5.63, 13.82], [-1.51, -0.0, 13.82], [-6.72, 3.01, 13.82], [-0.0, 5.76, 14.65], [-0.0, 8.64, 15.24], [-0.76, 4.45, 16.06], [-5.97, 1.44, 16.06], [-0.76, 7.07, 16.06], [-2.49, 7.2, 16.89], [-0.0, 5.76, 17.47], [-1.73, -0.13, 18.3], [-4.01, -1.43, 18.29], [-1.74, 5.89, 18.29], [-7.47, 4.31, 19.12], [-2.49, -1.43, 19.69], [-0.76, 7.3, 20.55], [-3.44, 0.01, 20.55], [-5.76, 1.33, 20.56], [-0.0, 5.76, 21.54], [-0.01, 8.62, 21.89], [-6.74, 2.81, 22.79], [-1.56, 5.71, 22.79], [-6.65, 0.12, 22.79], [-2.52, -1.44, 23.02], [-6.85, -0.31, 49.04], [-1.15, 4.62, 47.37], [-6.85, -0.31, 45.7], [-1.15, 4.62, 42.43], [-6.85, -0.31, 40.75], [-1.15, 4.62, 39.08], [-6.86, -0.32, 35.8], [-1.16, 4.61, 34.12], [-6.85, -0.32, 32.45], [-1.16, 4.62, 29.19], [-6.86, -0.31, 27.53], [-1.16, 4.61, 25.85], [-4.72, 5.86, 49.04], [-6.5, -2.16, 47.37], [-4.71, 5.85, 45.7], [-6.49, -2.16, 42.43], [-4.71, 5.85, 40.75], [-6.49, -2.16, 39.08], [-4.72, 5.85, 35.8], [-6.5, -2.17, 34.12], [-4.72, 5.85, 32.45], [-6.49, -2.17, 29.18], [-4.72, 5.85, 27.49], [-6.52, -2.15, 25.85], [-0.44, 0.92, 49.04], [-2.22, 1.54, 47.37], [-0.44, 0.92, 45.7], [-2.22, 1.54, 42.43], [-0.44, 0.92, 40.75], [-2.22, 1.54, 39.08], [-0.45, 0.91, 35.8], [-2.23, 1.53, 34.12], [-0.44, 0.91, 32.45], [-2.23, 1.53, 29.19], [-0.46, 0.92, 27.52], [-2.23, 1.54, 25.84], [-2.58, 3.39, 49.04], [-4.36, 4.0, 47.37], [-2.58, 3.39, 45.7], [-4.36, 4.0, 42.43], [-2.57, 3.39, 40.75], [-4.36, 4.0, 39.08], [-2.58, 3.38, 35.8], [-4.36, 4.0, 34.12], [-2.58, 3.38, 32.45], [-4.37, 4.01, 29.17], [-2.58, 3.38, 27.52], [-4.37, 3.98, 25.86], [-5.78, 2.77, 49.04], [-0.09, 7.71, 47.37], [-5.78, 2.77, 45.7], [-0.08, 7.71, 42.43], [-5.78, 2.77, 40.75], [-0.08, 7.71, 39.08], [-5.79, 2.76, 35.8], [-0.09, 7.7, 34.12], [-5.79, 2.76, 32.45], [-0.1, 7.71, 29.19], [-5.8, 2.76, 27.53], [-0.09, 7.71, 25.86], [-1.51, 6.47, 49.04], [-3.29, -1.55, 47.37], [-1.51, 6.47, 45.7], [-3.29, -1.55, 42.43], [-1.51, 6.47, 40.75], [-3.29, -1.55, 39.08], [-1.51, 6.46, 35.8], [-3.29, -1.55, 34.12], [-1.51, 6.46, 32.45], [-3.3, -1.55, 29.17], [-1.5, 6.47, 27.52], [-3.27, -1.54, 25.85], [-3.65, 0.3, 49.04], [-5.43, 0.92, 47.37], [-3.65, 0.3, 45.7], [-5.42, 0.92, 42.43], [-3.64, 0.3, 40.75], [-5.42, 0.92, 39.08], [-3.65, 0.3, 35.8], [-5.43, 0.91, 34.12], [-3.65, 0.3, 32.45], [-5.43, 0.92, 29.19], [-3.65, 0.31, 27.51], [-5.44, 0.92, 25.85]], "relaxed_positions_A": [[-4.99, 2.88, 6.96], [-3.22, 2.94, 7.1], [-5.92, 4.38, 7.1], [-0.83, 1.32, 7.1], [-2.49, 1.44, 7.99], [-2.49, 4.32, 8.34], [-1.73, 2.78, 9.34], [-4.03, 1.43, 9.34], [-1.72, 0.11, 9.34], [-4.99, 2.88, 10.19], [-2.49, 1.44, 10.76], [-5.74, 1.57, 11.59], [-3.47, 2.88, 11.59], [-5.74, 4.19, 11.59], [-2.49, 4.32, 12.41], [-4.99, 2.88, 13.0], [-4.23, 1.31, 13.82], [-4.01, 4.32, 13.82], [-1.74, 3.01, 13.82], [-2.49, 1.44, 14.65], [-2.49, 4.32, 15.24], [-3.25, 0.13, 16.06], [-0.98, 1.44, 16.06], [-3.25, 2.75, 16.06], [-4.99, 2.88, 16.89], [-2.49, 1.44, 17.47], [-4.22, 4.19, 18.29], [-6.5, 2.88, 18.29], [-4.23, 1.56, 18.29], [-2.5, 4.33, 19.12], [-4.98, 2.87, 19.68], [-3.26, 2.98, 20.55], [-5.94, 4.32, 20.53], [-0.78, 1.33, 20.55], [-2.49, 1.44, 21.55], [-2.48, 4.33, 21.88], [-1.76, 2.82, 22.79], [-4.04, 1.38, 22.79], [-1.67, 0.11, 22.8], [-4.97, 2.89, 22.93], [-0.0, 2.88, 6.96], [-5.71, -1.38, 7.1], [-0.94, 4.38, 7.1], [-3.32, 5.63, 7.1], [-4.99, 5.76, 7.99], [-4.99, 0.0, 8.34], [-4.22, -1.54, 9.34], [-6.53, -2.88, 9.34], [-4.21, 4.42, 9.34], [-0.0, 2.88, 10.19], [-4.99, -2.88, 10.76], [-0.76, 1.57, 11.59], [-5.97, -1.44, 11.59], [-0.76, 4.19, 11.59], [-4.99, 0.0, 12.41], [0.0, 2.88, 13.0], [-6.72, -3.01, 13.82], [-6.5, 0.0, 13.82], [-4.23, -1.31, 13.82], [-4.99, 5.76, 14.65], [-4.99, 0.0, 15.24], [-5.74, 4.45, 16.06], [-3.47, 5.76, 16.06], [-5.74, -1.57, 16.06], [0.0, 2.88, 16.89], [-4.99, 5.76, 17.47], [-6.72, -0.13, 18.29], [-1.52, 2.89, 18.3], [-6.73, -2.75, 18.29], [-4.99, -0.0, 19.12], [-0.01, 2.88, 19.69], [-5.76, -1.34, 20.53], [-0.95, 4.33, 20.55], [-3.26, 5.65, 20.52], [-4.99, -2.88, 21.51], [-4.99, 0.01, 21.88], [-4.29, -1.5, 22.76], [-6.54, -2.96, 22.75], [-4.14, 4.46, 22.75], [-7.46, -1.46, 22.97], [-2.49, 7.2, 6.96], [-0.73, 7.26, 7.1], [-3.43, 0.06, 7.1], [-5.82, 1.32, 7.1], [-0.0, 5.76, 7.99], [-0.0, 0.0, 8.34], [-6.71, 2.78, 9.34], [-1.54, 5.75, 9.34], [-6.7, 0.11, 9.34], [-2.49, -1.44, 10.19], [-0.0, 5.76, 10.76], [-3.25, 5.89, 11.59], [-0.98, 7.2, 11.59], [-3.25, -0.13, 11.59], [0.0, 8.64, 12.41], [-2.49, 7.2, 13.0], [-1.74, 5.63, 13.82], [-1.51, 0.0, 13.82], [-6.72, 3.01, 13.82], [0.0, 5.76, 14.65], [0.0, 8.64, 15.24], [-0.76, 4.45, 16.06], [-5.97, 1.44, 16.06], [-0.76, 7.07, 16.06], [-2.49, 7.2, 16.89], [0.0, 5.76, 17.47], [-1.73, -0.13, 18.29], [-4.01, -1.43, 18.29], [-1.74, 5.88, 18.29], [-7.47, 4.31, 19.12], [-2.49, -1.43, 19.7], [-0.76, 7.3, 20.54], [-3.45, 0.01, 20.54], [-5.76, 1.33, 20.55], [-0.0, 5.76, 21.55], [-0.01, 8.62, 21.88], [-6.74, 2.81, 22.78], [-1.56, 5.72, 22.78], [-6.65, 0.12, 22.79], [-2.53, -1.44, 23.05], [-6.86, -0.31, 49.01], [-1.16, 4.63, 47.34], [-6.85, -0.31, 45.67], [-1.15, 4.63, 42.4], [-6.85, -0.31, 40.72], [-1.15, 4.63, 39.05], [-6.86, -0.32, 35.77], [-1.16, 4.62, 34.1], [-6.86, -0.32, 32.42], [-1.16, 4.61, 29.19], [-6.86, -0.31, 27.52], [-1.15, 4.61, 25.84], [-4.72, 5.86, 49.01], [-6.5, -2.16, 47.34], [-4.72, 5.86, 45.67], [-6.5, -2.16, 42.4], [-4.71, 5.86, 40.72], [-6.5, -2.16, 39.05], [-4.72, 5.85, 35.77], [-6.5, -2.17, 34.1], [-4.72, 5.85, 32.42], [-6.49, -2.17, 29.17], [-4.72, 5.85, 27.47], [-6.53, -2.15, 25.83], [-0.45, 0.93, 49.01], [-2.23, 1.54, 47.34], [-0.44, 0.93, 45.67], [-2.22, 1.54, 42.4], [-0.44, 0.92, 40.72], [-2.22, 1.54, 39.05], [-0.45, 0.92, 35.77], [-2.23, 1.54, 34.1], [-0.45, 0.92, 32.42], [-2.23, 1.53, 29.18], [-0.46, 0.92, 27.51], [-2.23, 1.54, 25.82], [-2.58, 3.39, 49.01], [-4.36, 4.01, 47.34], [-2.58, 3.39, 45.67], [-4.36, 4.01, 42.4], [-2.58, 3.39, 40.72], [-4.36, 4.01, 39.05], [-2.59, 3.39, 35.77], [-4.37, 4.0, 34.1], [-2.59, 3.39, 32.42], [-4.37, 4.01, 29.17], [-2.58, 3.38, 27.51], [-4.37, 3.97, 25.83], [-5.79, 2.78, 49.01], [-0.09, 7.71, 47.34], [-5.79, 2.78, 45.67], [-0.09, 7.71, 42.4], [-5.78, 2.78, 40.72], [-0.09, 7.71, 39.05], [-5.79, 2.77, 35.77], [-0.09, 7.7, 34.1], [-5.79, 2.77, 32.42], [-0.1, 7.7, 29.19], [-5.8, 2.76, 27.52], [-0.09, 7.71, 25.84], [-1.52, 6.48, 49.01], [-3.29, -1.54, 47.34], [-1.51, 6.48, 45.67], [-3.29, -1.54, 42.4], [-1.51, 6.48, 40.72], [-3.29, -1.54, 39.05], [-1.52, 6.47, 35.77], [-3.3, -1.55, 34.1], [-1.52, 6.47, 32.42], [-3.3, -1.56, 29.16], [-1.5, 6.46, 27.51], [-3.26, -1.54, 25.83], [-3.65, 0.31, 49.01], [-5.43, 0.93, 47.34], [-3.65, 0.31, 45.67], [-5.43, 0.93, 42.4], [-3.65, 0.31, 40.72], [-5.43, 0.93, 39.05], [-3.65, 0.3, 35.77], [-5.44, 0.92, 34.1], [-3.65, 0.3, 32.42], [-5.43, 0.92, 29.19], [-3.65, 0.31, 27.5], [-5.44, 0.92, 25.83]], "largest_force_eV_per_A": 0.076}, "run_times": ["structure search with the learned potential PET-MAD and D3 (204 atoms): 452 s on 16 vCPUs (AMD EPYC).", "r²SCAN+rVV10 potentials and edges of a bulk crystal in our DFT code, 2 runs (6 to 10 atoms): 5 s each on 16 vCPUs (AMD EPYC).", "HSE06 band edges of a bulk crystal in our DFT code, 2 runs (6 to 10 atoms): 7 to 9 s each on 16 vCPUs (AMD EPYC).", "r²SCAN+rVV10 relaxation of a slab in our DFT code, 3 runs (84 to 204 atoms): 58 to 290 s each on 16 vCPUs (AMD EPYC).", "r²SCAN+rVV10 single point of a slab in our DFT code (204 atoms): 385 s on 60 vCPUs (Intel Xeon).", "r²SCAN+rVV10 single point of a slab in our DFT code, 2 runs (84 to 120 atoms): 84 to 95 s each on 16 vCPUs (AMD EPYC)."]}